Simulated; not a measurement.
{"formula": "AuInCr4S8", "space_group": "F-43m", "property": "surface energy and band edges", "of": {"face": "(3 1 1)", "terminations": ["Cr, with 2 S at 0.84 Å beneath it as cut", "S, with S at 0.25 Å, In at 0.43 Å and 2 Cr at 0.85 Å beneath it as cut"]}, "method": {"name": "r²SCAN on a slab", "program": "dft"}, "notes": ["The cut isn't flat, but goes round some atoms.", "The cut breaks 8.1 Cr–S (2.46 Å), 3.5 Au–S (2.45 Å) and 1.2 In–S (2.46 Å) bonds per nm², for the two new faces together.", "The slab's two sides differ, so its energy and stress are their means, and any pair of numbers is in the order of the terminations.", "The slab is bare and stoichiometric. A learned potential (PET-OMat) chose its cut.", "The values leave out spin–orbit coupling.", "The remaining notes are on the crystal's structure and ground state.", "r²SCAN can choose the wrong magnetic order, or give one to a crystal that really has none."], "caution": "Some of these results are doubtful; see the notes after them.", "structure": {"cell": {"a": 10.216}, "sites": [["Au", "4a", 0, 0, 0], ["In", "4c", 0.25, 0.25, 0.25], ["Cr", "16e", 0.6288, 0.6288, 0.6288], ["S", "16e", 0.3891, 0.3891, 0.3891], ["S", "16e", 0.8614, 0.8614, 0.8614]], "relaxed_in": "r²SCAN", "starting_structure": "a guess, made by putting other elements into another crystal's structure, and relaxing or resizing it with learned potentials", "slab": {"atoms": 84, "thickness_A": 18.5, "surface_cell": {"a": 7.22, "b": 12.51, "gamma": 106.8}}}, "values": {"mean_surface_energy_J_per_m2": null, "ionisation_energy_eV": null, "electron_affinity_eV": null}, "ground_state": {"method": "r²SCAN", "program": "dft", "energy_above_hull_meV_per_atom": 0, "magnetic_order": "ferromagnetic"}, "notes_on_the_results": {"notes": ["Those differ slightly, which adds to the error of any difference between the runs, and can by itself fail a check.", "As cut, the slab has an electric field inside, from a polar cut or from charge that passes between its sides, and it wasn't relaxed. Another termination of this face needn't have one. Such a field tilts a slab's levels, and makes its energy depend on its thickness. So its figures are unreliable, and none is given as a value.", "The remaining notes are on the crystal's structure and ground state.", "The gap depends on the magnetic order: on the k-points of the final runs in r²SCAN, an order with opposed spins at +5.5 meV per Cr has a gap about 0.8 eV wider than the given order's.", "Without a U, the gap in r²SCAN of a compound with moments on an open d shell can be several times too narrow."], "on_the_method": {"known_error": "None applies, since it gives no value."}}, "run_times": {"this_property": ["The learned potential PET-OMat, first guess at the structure, which DFT may not use (14 atoms): 10 s on 4 vCPUs (AMD EPYC).", "The learned potential PET-OMat, screening and relaxations of candidate slabs, 3 runs (at most 96 atoms): from 60 s (1 face) to 2.4 min (7 faces) on 16 vCPUs (Intel Xeon), summing to 5.0 min.", "r²SCAN single point, 27 runs (spin-polarised): from 26 s (42 atoms, 16 k-points, cell with vacuum) to 19 min (84 atoms, 40 k-points, cell with vacuum) on 16 vCPUs, summing to 99 min.", "r²SCAN single point, 4 runs (14 atoms, spin-polarised): from 38 s (96 k-points) to 98 s (176 k-points) on 4 vCPUs (AMD EPYC), summing to 4.2 min.", "r²SCAN relaxation in a fixed cell, 8 runs (spin-polarised, cell with vacuum): from 2.0 min (56 atoms, 8 k-points, 6 steps) to 14 min (84 atoms, 15 k-points, 12 steps) on 16 vCPUs (AMD EPYC), summing to 42 min.", "r²SCAN single point with band energies, 3 runs (84 atoms, spin-polarised, cell with vacuum): from 5.5 min (8 k-points, bands at 14 k-points) to 12 min (40 k-points, bands at 17 k-points) on 16 vCPUs (AMD EPYC), summing to 28 min.", "r²SCAN single point with band energies, 2 runs (14 atoms, bands at 1 k-point, spin-polarised): 9 s (3×3×3 k-mesh) and 13 s (4×4×4 k-mesh) on 4 vCPUs (AMD EPYC).", "HSE06 single point, 4 runs (spin-polarised): from 28 s (14 atoms, 3×3×3 k-mesh) to 13 min (56 atoms, 6 k-points, cell with vacuum) on 16 vCPUs (AMD EPYC), summing to 31 min.", "PBEsol+U single point (14 atoms, 2×2×2 k-mesh, spin-polarised): 7 s on 4 vCPUs (AMD EPYC).", "HSE06 single point (14 atoms, 3×3×3 k-mesh, spin-polarised): 41 s on 16 vCPUs (AMD EPYC).", "Together these used 55 vCPU-hours.", "These runs were for 6 cuts of its faces together."]}}